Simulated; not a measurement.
{"subject": "Diffusion of H along the coherent interface of Ir(111) with Ru(0001)", "series": ["Solutes and the host's own atoms diffusing along the coherent interface of Ir(111) with Ru(0001), in which the moving element changes", "Diffusion of H along interfaces of Ir (fcc), in which the liner or cap changes"], "method": "Plane-wave PAW r²SCAN, at a cutoff of 570 eV, with no spin–orbit coupling, zero-point energy, tunnelling or entropy. The periodic cell has 120 sites and one defect, 9.4 Å from its images. Its size is fixed, as are the atoms at its second interface, 13.3 Å away through the Ir and 8.5 Å on the other side. The perfect crystal's cell has 108 sites, and meshes that are about as dense. A learned potential proposed the defect's forms and the hops between them, some of several atoms at once, from 4.5 Å into the Ir, where heights are negative, to 1.0 Å beyond the interface. The guest wasn't tried on the sites of the Ru or inside that, where it may lie lower. An optimiser of ours then relaxed on r²SCAN's forces the forms that might be lowest, and the forms and saddles of the lowest routes, aiming at 0.03 eV/Å, on 6 k-points and with a Gaussian smearing of 0.25 eV. Those runs had no spin. Hops in which atoms pass from site to site in a ring round the cell were left out. Each relaxed hop was traced from end to end, in steps that move no atom by more than about 0.7 Å, so a short one may have no points but its ends and its top. No frequencies were calculated. Each energy is a single point on 36 k-points, with a search for lower electronic states, extrapolated from a smearing of 0.15 eV. There the program solves a few k-points and interpolates to the rest, and the search's trials take a coarser mesh. The other methods are such single points on r²SCAN's deciding structures, on 36 k-points, scaled to their own volume of Ir: PBEsol (480 eV, lengths × 0.9959) and RPBE (480 eV, lengths × 1.011). Lengths, charges and moments are r²SCAN's. A route is a chain of hops that carries H on without end, at least partly along the named direction, and its migration barrier is its highest point over that defect's lowest form. Each activation energy counts from the lowest state in its own cell, so where the interface binds the mover it can have a higher one than the crystal and still carry more. An activation energy adds the cost of forming that defect from the lowest state of H in the same cell, with the host's atoms taken from or given to the perfect crystal. H was made to travel only as an interstitial.", "known_errors": "In random cases without a gap, a second search, twice as hard and on another potential, changed the easiest direction's value by 0.03 eV on average (2% of the mean value), and by over 0.1 eV in 4 of 32, and the other direction's by 0.02 eV on average (1% of the mean value), and by over 0.1 eV in 3 of 32. In tests, mostly of metals' grain boundaries, a new search in a cell of about twice the area changed the easiest direction's value by 0.15 eV on average (8% of the mean value), and by over 0.1 eV in 7 of 12, and the other direction's by 0.13 eV on average (6% of the mean value), and by over 0.1 eV in 3 of 11. One ordered boundary or interface at 0 K isn't a real one, which is more disordered and has many routes.", "lab_check": "This sort missed its lab check, of activation energies along wires' interfaces. Differences between liners or caps were off by 0.39 eV, or 128% of their measured size. Real liners and caps are often amorphous, and ours are crystals.", "clean_interface": {"method": "r²SCAN", "surface_cells_of_wire_and_partner": [1, 1], "angle_between_their_shortest_lattice_vectors_deg": 0.0, "wire_strain_percent": 0, "partner_principal_strains_percent": [0.5, 0.5], "wire_thickness_A": 13.3, "partner_thickness_A": 8.5, "wire_atoms_in_a_full_layer": 12, "wire_atoms_added_at_the_interface": 0, "wires_outer_layers": [{"atoms": 12, "spacing_from_the_partners_first_layer_A": 2.17}], "pairs_across_the_interface": {"Ir-Ru": {"shortest_A": 2.68, "within_3.44_A": {"pairs_per_nm2": 46.9, "mean_A": 2.68}}}, "work_of_separation_J_m2": 5.48, "work_of_parting_one_layer_within_the_wire_J_m2": 4.76, "found_by": "learned potentials' searches over translations and the number of the wire's atoms, with the lowest forms relaxed in r²SCAN. The orientation and termination were chosen, and the interface was kept sharp."}, "doubts": ["Some of these results are doubtful; see the notes after them."], "in_the_perfect_crystal": [{"defect": "H on a site", "searched": {"PET-MAD": {"starts": 5, "forms": 1}, "r²SCAN": {"forms": 1}}, "forms": [{"form": "A", "H": {"neighbours_A": {"Ir": [1.84, 1.84, 1.84]}, "next_atom_beyond_those_A": 2.98, "Voronoi_volume_A3": 12.5, "from_the_nearest_Ir_site_A": 1.27, "Bader_charge_e": -0.08}, "over_the_lowest_form_eV": {"r²SCAN": 0.0}}], "lowest_form_over_the_lowest_state_of_H_here_eV": {"r²SCAN": 0.68, "PBEsol": 0.99, "RPBE": 0.7}}, {"defect": "H as an interstitial", "searched": {"PET-MAD": {"starts": 23, "forms": 2, "paths": 8}, "r²SCAN": {"forms": 2, "paths": 1}}, "forms": [{"form": "A", "H": {"neighbours_A": {"Ir": [1.95, 1.96, 1.96, 1.98, 1.98, 1.98]}, "next_atom_beyond_those_A": 3.32, "Voronoi_volume_A3": 7.6, "Bader_charge_e": -0.02}, "over_the_lowest_form_eV": {"r²SCAN": 0.0}}, {"form": "B", "H": {"neighbours_A": {"Ir": [1.77, 1.77, 1.77, 1.77]}, "next_atom_beyond_those_A": 3.19, "Voronoi_volume_A3": 8.7, "Bader_charge_e": -0.19}, "over_the_lowest_form_eV": {"r²SCAN": 0.16}}], "lowest_form_over_the_lowest_state_of_H_here_eV": {"r²SCAN": 0.0, "PBEsol": 0.0, "RPBE": 0.0}, "main_hops": [{"hop": 1, "between_forms": ["A", "B"], "atoms_that_move_A": [["H", 1.65]], "H_at_the_top": {"neighbours_A": {"Ir": [1.69, 1.7, 1.7]}, "next_atom_beyond_those_A": 2.22, "Voronoi_volume_A3": 8.5, "Bader_charge_e": -0.14}, "top_over_its_two_ends_eV": {"r²SCAN": [0.3, 0.14]}, "top_over_the_lowest_form_eV": {"r²SCAN": 0.3}}], "lowest_route_in_any_direction": {"hops_in_a_repeat": 2, "repeat_A": 2.72, "highest_hop": 1, "migration_barrier_eV": {"r²SCAN": 0.3, "PBEsol": 0.43, "RPBE": 0.31}}}], "at_the_interface": [{"defect": "H on a site", "searched": {"PET-MAD": {"starts": 10, "forms": 2}, "r²SCAN": {"forms": 2}}, "forms": [{"form": "A", "H": {"height_A": -3.72, "neighbours_A": {"Ir": [1.82, 1.82, 1.87]}, "next_atom_beyond_those_A": 2.97, "Voronoi_volume_A3": 12.5, "from_the_nearest_Ir_site_A": 1.26, "Bader_charge_e": -0.07}, "over_the_lowest_form_eV": {"r²SCAN": 0.0}}], "lowest_form_over_the_lowest_state_of_H_here_eV": {"r²SCAN": 1.06, "PBEsol": 1.36, "RPBE": 1.04}}, {"defect": "H as an interstitial", "searched": {"PET-MAD": {"starts": 55, "forms": 8, "paths": 51}, "r²SCAN": {"forms": 2, "paths": 1, "further_tops_looked_at": 3}}, "forms": [{"form": "A", "H": {"height_A": 0.09, "neighbours_A": {"Ru": [1.9, 1.9, 1.9], "Ir": [2.01, 2.01, 2.01]}, "next_atom_beyond_those_A": 3.3, "Voronoi_volume_A3": 7.5, "Bader_charge_e": -0.13}, "over_the_lowest_form_eV": {"r²SCAN": 0.0}}, {"form": "B", "H": {"height_A": 0.55, "neighbours_A": {"Ir": [1.74], "Ru": [1.75, 1.76, 1.76]}, "next_atom_beyond_those_A": 2.65, "Voronoi_volume_A3": 8.2, "Bader_charge_e": -0.25}, "over_the_lowest_form_eV": {"r²SCAN": 0.18}}], "lowest_form_over_the_lowest_state_of_H_here_eV": {"r²SCAN": 0.0, "PBEsol": 0.0, "RPBE": 0.0}, "main_hops": [{"hop": 1, "between_forms": ["A", "B"], "atoms_that_move_A": [["H", 1.63]], "H_at_the_top": {"height_A": 0.35, "neighbours_A": {"Ru": [1.68, 1.68], "Ir": [1.68]}, "next_atom_beyond_those_A": 2.3, "Voronoi_volume_A3": 8.2, "Bader_charge_e": -0.2}, "top_over_its_two_ends_eV": {"r²SCAN": [0.38, 0.2]}, "top_over_the_lowest_form_eV": {"r²SCAN": 0.38}}], "lowest_route_along_[-101]": {"hops_in_a_repeat": 2, "repeat_A": {"[-101]": 1.36, "[1-21]": 2.35}, "highest_hop": 1, "migration_barrier_eV": {"r²SCAN": 0.38, "PBEsol": 0.47, "RPBE": 0.37}}, "lowest_route_along_[1-21]": {"hops_in_a_repeat": 2, "repeat_A": {"[-101]": 1.36, "[1-21]": 2.35}, "highest_hop": 1, "migration_barrier_eV": {"r²SCAN": 0.38, "PBEsol": 0.47, "RPBE": 0.37}}}], "result": {"in the perfect crystal": {"carried_in_r²SCAN_by": "H as an interstitial", "activation_energy_eV": {"r²SCAN": 0.3, "PBEsol": 0.43, "RPBE": 0.31}}, "along [-101]": {"carried_in_r²SCAN_by": "H as an interstitial", "activation_energy_eV": {"r²SCAN": 0.38, "PBEsol": 0.47, "RPBE": 0.37}}, "along [1-21]": {"carried_in_r²SCAN_by": "H as an interstitial", "activation_energy_eV": {"r²SCAN": 0.38, "PBEsol": 0.47, "RPBE": 0.37}}, "segregation_energy_eV_negative_if_bound": {"r²SCAN": -0.37, "PBEsol": -0.35, "RPBE": -0.33}, "easiest_top_over_the_lowest_state_in_the_perfect_crystal_eV": {"r²SCAN": 0.01, "PBEsol": 0.12, "RPBE": 0.04}, "easiest_direction_less_the_perfect_crystal_eV": {"r²SCAN": 0.08, "PBEsol": 0.04, "RPBE": 0.06}, "agreement": "In r²SCAN and RPBE the activation energy is higher along the interface. In PBEsol the difference is within 0.05 eV of zero. They span 0.04 eV, or 50% of the largest.", "with_the_segregation_energy_counted": {"about": "That difference plus the segregation energy is the change in the activation energy of the flux of H, while it's dilute and in equilibrium with the perfect crystal. A strongly bound one soon fills its sites, and then gains less.", "easiest_direction_less_the_perfect_crystal_eV": {"r²SCAN": -0.29, "PBEsol": -0.31, "RPBE": -0.27}, "agreement": "The methods agree on the sign. In r²SCAN, PBEsol and RPBE that flux has a lower activation energy along the interface. They span 0.04 eV, or 13% of the largest."}, "log10_rates": {"about": "The common logarithm of (kT/h) exp(−E/kT), per second, with that activation energy as E. The prefactor is assumed, and entropies and correlation are left out, so it may be off by a few powers of ten.", "at_100_C": {"easiest direction": {"r²SCAN": 7.8, "PBEsol": 6.5, "RPBE": 7.9, "spread": 1.4}, "perfect crystal": {"r²SCAN": 8.8, "PBEsol": 7.1, "RPBE": 8.7, "spread": 1.7}}, "at_400_C": {"easiest direction": {"r²SCAN": 10.3, "PBEsol": 9.6, "RPBE": 10.4, "spread": 0.8}, "perfect crystal": {"r²SCAN": 10.9, "PBEsol": 9.9, "RPBE": 10.8, "spread": 1.0}}}}, "structures": {"of": "H as an interstitial, at the interface, relaxed in r²SCAN", "cell_A": [[8.1561, 4.7089, 0.0], [-8.1561, 4.7089, 0.0], [0.0, 0.0, 21.8295]], "interface_at_z_A": 10.91, "symbols": "Ir Ru Ir Ru Ir Ru Ir Ru Ir Ru Ir Ru Ir Ru Ir Ru Ir Ru Ir Ru Ir Ru Ir Ru Ir Ir Ir Ir Ir Ru Ru Ru Ir Ir Ir Ir Ir Ru Ru Ru Ir Ir Ir Ir Ir Ru Ru Ru Ir Ir Ir Ir Ir Ru Ru Ru Ir Ir Ir Ir Ir Ru Ru Ru Ir Ir Ir Ir Ir Ru Ru Ru Ir Ir Ir Ir Ir Ru Ru Ru Ir Ir Ir Ir Ir Ru Ru Ru Ir Ir Ir Ir Ir Ru Ru Ru Ir Ir Ir Ir Ir Ru Ru Ru Ir Ir Ir Ir Ir Ru Ru Ru Ir Ir Ir Ir Ir Ru Ru Ru H", "lowest_form_A": [[-4.08, 3.92, 20.51], [-1.36, 2.36, 18.34], [-5.44, 6.28, 20.51], [-2.72, 4.71, 18.34], [-0.01, 1.57, 20.51], [2.71, 0.0, 18.34], [-1.36, 3.92, 20.51], [1.35, 2.36, 18.34], [-2.72, 6.28, 20.51], [-0.01, 4.71, 18.34], [1.35, 3.92, 20.51], [4.07, 2.36, 18.34], [-0.01, 6.28, 20.51], [2.71, 4.71, 18.34], [-1.36, 8.63, 20.51], [1.35, 7.06, 18.34], [4.07, 3.92, 20.51], [6.79, 2.36, 18.34], [2.71, 6.28, 20.51], [5.43, 4.71, 18.34], [1.35, 8.63, 20.51], [4.07, 7.06, 18.34], [5.43, 6.28, 20.51], [8.15, 4.71, 18.34], [-2.72, 3.14, 0.93], [-1.36, 2.36, 3.14], [-4.08, 3.92, 5.36], [-2.72, 3.14, 7.57], [-1.36, 2.39, 9.8], [-4.09, 3.92, 12.0], [-1.37, 2.36, 14.12], [-4.09, 3.92, 16.23], [-4.08, 5.49, 0.93], [-2.72, 4.71, 3.14], [-5.44, 6.28, 5.36], [-4.08, 5.49, 7.57], [-2.73, 4.71, 9.83], [-5.45, 6.28, 12.0], [-2.73, 4.71, 14.11], [-5.44, 6.28, 16.23], [1.35, 0.78, 0.93], [2.71, 0.0, 3.14], [-0.0, 1.57, 5.36], [1.35, 0.78, 7.57], [2.72, 0.0, 9.83], [0.02, 1.59, 12.02], [2.71, -0.0, 14.11], [-0.01, 1.57, 16.23], [-0.01, 3.14, 0.93], [1.36, 2.36, 3.14], [-1.37, 3.92, 5.36], [-0.01, 3.14, 7.57], [1.36, 2.36, 9.82], [-1.37, 3.93, 12.0], [1.36, 2.36, 14.12], [-1.37, 3.92, 16.23], [-1.36, 5.49, 0.93], [-0.0, 4.71, 3.14], [-2.73, 6.28, 5.36], [-1.37, 5.5, 7.57], [-0.0, 4.71, 9.83], [-2.72, 6.28, 12.0], [-0.01, 4.71, 14.11], [-2.73, 6.28, 16.23], [2.71, 3.14, 0.93], [4.07, 2.36, 3.14], [1.35, 3.92, 5.36], [2.71, 3.14, 7.57], [4.07, 2.35, 9.83], [1.35, 3.92, 12.0], [4.07, 2.35, 14.11], [1.35, 3.92, 16.23], [1.35, 5.49, 0.93], [2.71, 4.71, 3.14], [-0.01, 6.28, 5.36], [1.35, 5.49, 7.57], [2.71, 4.71, 9.83], [-0.01, 6.28, 12.0], [2.71, 4.71, 14.11], [-0.01, 6.28, 16.23], [-0.01, 7.85, 0.93], [1.35, 7.06, 3.14], [-1.37, 8.63, 5.36], [-0.01, 7.85, 7.57], [1.36, 7.06, 9.83], [-1.37, 8.59, 12.02], [1.35, 7.06, 14.11], [-1.37, 8.63, 16.23], [5.43, 3.14, 0.93], [6.79, 2.36, 3.14], [4.07, 3.92, 5.36], [5.43, 3.14, 7.57], [6.79, 2.34, 9.82], [4.06, 3.92, 12.0], [6.79, 2.35, 14.12], [4.07, 3.92, 16.23], [4.07, 5.49, 0.93], [5.43, 4.71, 3.14], [2.71, 6.28, 5.36], [4.07, 5.49, 7.57], [5.4, 4.69, 9.8], [2.71, 6.28, 12.0], [5.42, 4.71, 14.12], [2.71, 6.28, 16.23], [2.71, 7.85, 0.93], [4.07, 7.06, 3.14], [1.35, 8.63, 5.36], [2.71, 7.85, 7.57], [4.06, 7.07, 9.82], [1.36, 8.63, 12.0], [4.07, 7.06, 14.12], [1.35, 8.63, 16.23], [6.79, 5.49, 0.93], [8.15, 4.71, 3.14], [5.43, 6.28, 5.36], [6.79, 5.49, 7.56], [8.18, 4.69, 9.8], [5.4, 6.3, 12.02], [8.15, 4.71, 14.12], [5.43, 6.28, 16.23], [6.79, 5.49, 11.01]], "top_of_the_easiest_route_A": [[-4.08, 3.92, 20.51], [-1.36, 2.36, 18.34], [-5.44, 6.28, 20.51], [-2.72, 4.71, 18.34], [-0.01, 1.57, 20.51], [2.71, 0.0, 18.34], [-1.36, 3.92, 20.51], [1.35, 2.36, 18.34], [-2.72, 6.28, 20.51], [-0.01, 4.71, 18.34], [1.35, 3.92, 20.51], [4.07, 2.36, 18.34], [-0.01, 6.28, 20.51], [2.71, 4.71, 18.34], [-1.36, 8.63, 20.51], [1.35, 7.06, 18.34], [4.07, 3.92, 20.51], [6.79, 2.36, 18.34], [2.71, 6.28, 20.51], [5.43, 4.71, 18.34], [1.35, 8.63, 20.51], [4.07, 7.06, 18.34], [5.43, 6.28, 20.51], [8.15, 4.71, 18.34], [-2.72, 3.14, 0.93], [-1.36, 2.35, 3.14], [-4.08, 3.92, 5.36], [-2.72, 3.14, 7.57], [-1.37, 2.37, 9.81], [-4.09, 3.92, 11.99], [-1.38, 2.37, 14.12], [-4.09, 3.92, 16.23], [-4.08, 5.49, 0.93], [-2.72, 4.71, 3.14], [-5.44, 6.28, 5.35], [-4.08, 5.49, 7.57], [-2.72, 4.7, 9.82], [-5.45, 6.28, 12.0], [-2.73, 4.71, 14.11], [-5.44, 6.28, 16.23], [1.36, 0.78, 0.93], [2.72, 0.0, 3.14], [-0.0, 1.57, 5.35], [1.36, 0.79, 7.56], [2.72, -0.0, 9.82], [0.02, 1.67, 12.05], [2.71, 0.0, 14.11], [-0.01, 1.57, 16.23], [-0.0, 3.14, 0.93], [1.36, 2.35, 3.14], [-1.36, 3.92, 5.36], [-0.0, 3.14, 7.57], [1.37, 2.37, 9.82], [-1.38, 3.93, 12.0], [1.37, 2.36, 14.13], [-1.37, 3.93, 16.24], [-1.36, 5.49, 0.93], [-0.0, 4.71, 3.14], [-2.72, 6.28, 5.36], [-1.36, 5.49, 7.57], [0.0, 4.71, 9.82], [-2.73, 6.27, 12.0], [-0.01, 4.71, 14.11], [-2.73, 6.28, 16.23], [2.72, 3.14, 0.93], [4.08, 2.35, 3.14], [1.36, 3.92, 5.36], [2.72, 3.14, 7.57], [4.08, 2.35, 9.82], [1.36, 3.93, 12.0], [4.07, 2.35, 14.11], [1.35, 3.93, 16.23], [1.36, 5.49, 0.93], [2.72, 4.71, 3.14], [-0.0, 6.27, 5.35], [1.36, 5.49, 7.57], [2.72, 4.71, 9.82], [-0.01, 6.28, 12.0], [2.71, 4.71, 14.11], [-0.0, 6.28, 16.23], [-0.0, 7.85, 0.93], [1.36, 7.06, 3.14], [-1.36, 8.63, 5.35], [-0.0, 7.84, 7.56], [1.36, 7.06, 9.82], [-1.44, 8.55, 12.05], [1.35, 7.06, 14.11], [-1.37, 8.63, 16.23], [5.43, 3.14, 0.93], [6.8, 2.35, 3.14], [4.07, 3.92, 5.36], [5.43, 3.14, 7.57], [6.79, 2.34, 9.82], [4.06, 3.93, 12.0], [6.79, 2.34, 14.13], [4.07, 3.92, 16.24], [4.07, 5.49, 0.93], [5.44, 4.71, 3.14], [2.72, 6.28, 5.36], [4.08, 5.49, 7.57], [5.42, 4.71, 9.81], [2.71, 6.28, 12.0], [5.41, 4.71, 14.12], [2.71, 6.28, 16.23], [2.72, 7.85, 0.93], [4.07, 7.06, 3.14], [1.36, 8.63, 5.35], [2.72, 7.84, 7.57], [4.08, 7.06, 9.82], [1.37, 8.62, 12.0], [4.07, 7.06, 14.11], [1.35, 8.63, 16.23], [6.79, 5.49, 0.93], [8.15, 4.71, 3.14], [5.43, 6.28, 5.35], [6.79, 5.5, 7.56], [8.19, 4.69, 9.71], [5.43, 6.28, 12.0], [8.15, 4.71, 14.11], [5.43, 6.28, 16.23], [7.63, 5.0, 11.26]]}, "notes_on_the_results": {"doubts": ["For H as an interstitial, at the interface: it probably lies lower just beyond the searched zone, so it may not stay at the interface."]}, "run_times": ["search for forms and paths on the learned potential PET-MAD, 11 runs (108 to 121 atoms): 2 to 276 s each on 8 vCPUs (AMD EPYC, Intel Xeon).", "search for forms and paths on the learned potential PET-MAD (121 atoms): 583 s on 16 vCPUs (AMD EPYC).", "force constants on the learned potential PET-MAD, from which DFT's optimiser starts, 4 runs (120 to 121 atoms): 39 to 106 s each on 8 vCPUs (AMD EPYC, Intel Xeon).", "r²SCAN relaxations of forms, paths and saddles in the DFT code, 5 runs (120 to 121 atoms): 13 to 44 s each on one H100.", "r²SCAN single point, with a search for lower electronic states, in the DFT code, 4 runs (120 to 121 atoms): 51 to 58 s each on one H100.", "PBEsol stresses of the perfect crystal, for its lattice, in the DFT code (1 atoms): 5 s on 16 vCPUs (AMD EPYC).", "PBEsol single point, with a search for lower electronic states, in the DFT code, 6 runs (108 to 121 atoms): 21 to 36 s each on one H100.", "RPBE stresses of the perfect crystal, for its lattice, in the DFT code (1 atoms): 5 s on 16 vCPUs (AMD EPYC).", "RPBE single point, with a search for lower electronic states, in the DFT code, 5 runs (108 to 121 atoms): 25 to 43 s each on one H100.", "r²SCAN single point, with a search for lower electronic states, in the DFT code, 2 runs (108 to 120 atoms): 49 to 50 s each on one H200.", "r²SCAN relaxations of forms, paths and saddles in the DFT code, 4 runs (108 to 109 atoms): 270 to 556 s each on 8 vCPUs (AMD EPYC, Intel Xeon).", "r²SCAN single point, with a search for lower electronic states, in the DFT code, 4 runs (108 to 109 atoms): 322 to 1,047 s each on 16 vCPUs (AMD EPYC, Intel Xeon).", "PBEsol single point, with a search for lower electronic states, in the DFT code (109 atoms): 153 s on 16 vCPUs (Intel Xeon 6975P-C).", "RPBE single point, with a search for lower electronic states, in the DFT code, 2 runs (109 atoms): 150 to 152 s each on 16 vCPUs (Intel Xeon 6975P-C).", "PBEsol single point, with a search for lower electronic states, in the DFT code (108 atoms): 20 s on one H200.", "RPBE single point, with a search for lower electronic states, in the DFT code (108 atoms): 27 s on one H200."]}